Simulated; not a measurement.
{"formula": "MoNi12In3", "space_group": "P4/mmm", "property": "magnetic ground state among collinear orders", "method": {"name": "r²SCAN", "program": "dft", "known_error": "On metals of V to Ni other than oxides and halides in our tests, it told rightly whether a magnet has a net moment or is an antiferromagnet in 82 of 96, made strong magnets' net moments 14% too large on average, and gave moments to 13 of 22 that have no magnetic order. Its competing phases and elements may have used any of our builds. Put on one zero, their energies agreed within 0.13 meV per atom in nine of ten, but about one magnetic run in fifty ended in another state."}, "notes": ["The moments are spins alone, and a site's is that within a sphere whose radius is about 0.4 of its atom's shortest bond.", "A label such as Ni2 counts that element's sites, in the structure's order.", "Moments that are too large can reverse the polarisation's sign, as they do in iron.", "In our tests r²SCAN made most magnetic metals' net moments too large, a few by over half. A weak moment can be several times too large, and even a large one may not be real."], "caution": "Some of these results are doubtful; see the notes after them.", "structure": {"cell": {"a": 3.669, "c": 14.661}, "sites": [["Mo", "1a", 0, 0, 0], ["Ni", "1c", 0.5, 0.5, 0], ["Ni", "1d", 0.5, 0.5, 0.5], ["Ni", "2h", 0.5, 0.5, 0.2442], ["Ni", "4i", 0, 0.5, 0.1155], ["Ni", "4i", 0, 0.5, 0.3735], ["In", "1b", 0, 0, 0.5], ["In", "2g", 0, 0, 0.2477]], "relaxed_in": "r²SCAN", "starting_structure": "a guess, made by putting other elements into a known structure and scaling its cell"}, "values": {"magnetic_order": "ferromagnetic", "kind_of_order_is_decided_in_this_method": false, "net_moment_μB_per_formula_unit": 1.12, "magnetisation_T": 0.066, "site_moments_μB": {"Mo": -0.04, "Ni2": 0.41, "Ni5": 0.27}, "spin_polarisation_at_fermi_level_percent": -52, "list_of_orders": [{"order": "parallel spins", "energy_meV_per_magnetic_atom": 0}, {"order": "spins opposed in none of the Ni2–Ni2 pairs at 3.67 Å and all of the Ni5–Ni5 pairs at 10.95 Å", "energy_meV_per_magnetic_atom": 0.3}, {"order": "spins opposed in half of the Ni2–Ni2 pairs at 3.67 Å and none of the Ni5–Ni5 pairs at 10.95 Å (0.2 μB on only 1/5 of the Ni)", "energy_meV_per_magnetic_atom": 10.0}]}, "ground_state": {"method": "r²SCAN", "program": "dft", "energy_above_hull_meV_per_atom": 43}, "notes_on_the_results": {"notes": ["By their coarse meshes of k-points, the list's energies can be several meV off.", "The polarisation is averaged over about 0.1 eV, and is negative since it favours the minority spin.", "The magnetic order is undecided, since the lowest states are too close to rank with confidence. One of them has opposed spins and no net moment, and the values are for another. DFT often gives a metal weak moments that the real one lacks, so this one's may not be real.", "This is the lowest state found from 16 collinear starts. The list's distances and energies, per magnetic atom, are from rougher runs with fewer k-points, on the structure relaxed from parallel spins. With the full k-points, and relaxed only where that promised a gain, the best other state lies 0.2 meV per magnetic atom higher. The list leaves out the state without moments, which lies at +12.2. The atoms that count as magnetic here are 5/12 of the Ni."]}}